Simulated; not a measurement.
{"material": "P6₃/m Si₃N₄(10-10) on Fd-3m Ge(110)", "family": "junctions of semiconductors and insulators", "design": {"substrate": "Ge", "film": "Si3N4", "fit": 1}, "method": "One abrupt interface between two stoichiometric slabs in vacuum, at 0 K, with the film strained to the substrate. Indices are on the axes of each space group's standard setting. Each crystal was relaxed beforehand in r²SCAN+rVV10 in VASP. The learned potential PET-MAD ranked its faces and endings, and with D3 chose the arrangement, and but for magnetic metals and some other magnets set the film's thinning and inner displacements and each slab's far face, which DFT holds as they are. r²SCAN+rVV10 in our DFT code (PAW, 480 eV, dipole correction) relaxed up to 6 Å on each side of the interface, and the same atoms of each slab alone, for up to three pairs of endings. The values are those of the pair with the highest work of separation less the cost of its two cuts, which is the potential's less what the bare slabs gain in DFT. Band edges are those of the unstrained bulk crystals in HSE06, plus any spin–orbit shift from r²SCAN in VASP, lined up by the atoms' potentials in each slab's middle, and followed to the interface along any field there.", "check_against_measurements": {"summary": "The valence offsets were compared with published measurements on 103 pairs, whatever face was measured, and the conduction offsets on 40, many of them derived from measured gaps. They were 0.91 and 0.93 eV off (root mean square). Half of the valence offsets were within 0.38 eV, but 19 missed by over 1 eV, and the worst by 3.9 eV. Sorted afterwards, those with a face that is said to be made neutral by a partly filled plane, or with a warning of a field, did no better than predicting no change, and those with a gap of over 6 eV were about 1.2 eV off. The work and the dipole are unchecked. About a fifth of the library was added after this comparison: most of its magnets, ordered alloys and semimetals, every crystal of over 24 atoms, and those with Pr, Nd or a noble gas.", "properties": {"valence offset": {"bar": "missed, with a mean error in a change of 0.92 eV, against a bar of 0.35 and 1.76 for predicting no change", "least_change_taken_as_resolved": "0.95 eV"}, "conduction offset": {"bar": "missed, with a mean error in a change of 0.70 eV, against a bar of 0.35 and 1.42 for predicting no change", "least_change_taken_as_resolved": "0.95 eV"}}}, "known_limit": "Our DFT code often warns that a k-mesh, which is shifted off Γ, lacks the crystal's symmetry. For 107 bulk crystals with that warning, the HSE06 gaps were within 0.1 eV of VASP's. Its effect on the slabs is untested.", "warnings": ["Nothing tests how far the two crystals would react in time, or whether this interface could be grown. Other faces, endings or oxygen contents can give very different values."], "caution": "Some of these results are doubtful; see the notes after them.", "substrate": {"formula": "Ge", "space_group": "Fd-3m", "lattice_lengths_A": [5.658, 5.658, 5.658], "face": "(110)", "cells_in_the_ending": 1, "outer_planes_before_relaxing": "Ge₂, Ge₂ at 2.0 Å", "hse06_gap_eV": 0.67, "r2scan_rvv10_gap_without_spin_orbit_coupling_eV": 0.44, "spin_orbit_coupling_included": true, "bare_ionisation_energy_eV": 4.63, "bare_electron_affinity_eV": 3.96}, "film": {"formula": "Si3N4", "space_group": "P6_3/m", "lattice_lengths_A": [7.597, 7.597, 2.903], "face": "(10-10)", "cells_in_the_ending": 1, "outer_planes_before_relaxing": "Si, N₃ at 0.6 Å, Si at 1.1 Å, Si at 1.5 Å", "on_the_relaxed_bare_face": "each element's outermost atom lies at a depth of 0.0 Å for N and 0.5 Å for Si", "note": "The lattice lengths are the unstrained crystal's, and the bare levels the strained film's.", "hse06_gap_eV": 5.79, "r2scan_rvv10_gap_without_spin_orbit_coupling_eV": 4.97, "spin_orbit_coupling_included": false, "bare_ionisation_energy_eV": 8.23, "bare_electron_affinity_eV": 2.44}, "fit": "4 cells of Si₃N₄(10-10) on 4 of Ge(110), with [1-21-3] along [1-10], in 90.5 Å² and 264 atoms; the film is strained by +4.3% and −1.6% in the plane and −0.5% along its normal", "values": {"valence_offset_eV": -2.14, "conduction_offset_eV": 2.98, "work_of_separation_J_per_m2": 2.12, "shortest_distance_across_A": 1.9, "interface_dipole_eV": 1.47, "alignment": "straddling (type I), with the lower conduction edge in Ge and the higher valence edge in Ge"}, "standard_errors": {}, "definitions": {"valence_offset_eV": "The film's valence edge less the substrate's.", "conduction_offset_eV": "The film's conduction edge less the substrate's.", "work_of_separation_J_per_m2": "The energy to part the interface into two relaxed slabs, with the film still strained.", "shortest_distance_across_A": "The shortest distance between an atom of the substrate and one of the film.", "interface_dipole_eV": "How far joining raises the film's levels against the substrate's, from where a common vacuum level puts them."}, "search": ["the learned potential PET-MAD, with D3's dispersion, relaxed 32 placings, and has a work of separation of 2.07 J/m² for this one", "Ge ends, before relaxing and in one cell of its face, in Ge₂, Ge₂ at 2.0 Å", "Si₃N₄ ends, before relaxing and in one cell of its face, in Si, N₃ at 0.6 Å, Si at 1.1 Å, Si at 1.5 Å", "the far face of Ge, away from the interface, is capped with hydrogen, which the count of atoms includes"], "other_endings": [], "bonding": "shortest distance across 1.90 Å (N–Ge, the film's atom first); contacts within 1.17 times their covalent radii and 0.7 Å of both atoms' shortest: N–Ge 4.4 per nm² at 1.90–1.99 Å, Si–Ge 4.4 per nm² at 2.35–2.41 Å", "structure": {"cell_A": [[-8.002, 0.0, 0.0], [-4.001, -11.316, 0.0], [0.0, 0.0, 56.0]], "symbols": "Ge Ge Ge Ge Ge Ge Ge Ge Ge Ge Ge Ge Ge Ge Ge Ge Ge Ge Ge Ge Ge Ge H H Ge Ge Ge Ge Ge Ge Ge Ge Ge Ge Ge Ge Ge Ge Ge Ge Ge Ge Ge Ge Ge Ge H H Ge Ge Ge Ge Ge Ge Ge Ge Ge Ge Ge Ge Ge Ge Ge Ge Ge Ge Ge Ge Ge Ge H H Ge Ge Ge Ge Ge Ge Ge Ge Ge Ge Ge Ge Ge Ge Ge Ge Ge Ge Ge Ge Ge Ge H H Si N N N Si Si N N Si Si N N N Si Si N N N Si Si N N Si Si N N N Si Si N N N Si Si N N Si Si N N N Si Si N N N Si Si N N Si Si N N N Si Si N N N Si Si N N Si Si N N N Si Si N N N Si Si N N Si Si N N N Si Si N N N Si Si N N Si Si N N N Si Si N N N Si Si N N Si Si N N N Si Si N N N Si Si N N Si Si N N N Si Si N N N Si Si N N Si Si N N N Si Si N N N Si Si N N Si Si N N N Si Si N N N Si Si N N Si Si N N N Si", "substrate_atoms": 96, "positions_from_the_learned_potential_A": [[-6.0, -1.43, 8.71], [-8.0, -2.81, 8.71], [-8.0, -4.24, 10.68], [-6.0, -5.66, 10.68], [-6.0, -1.41, 12.69], [-8.0, -2.83, 12.69], [-8.0, -4.24, 14.69], [-6.0, -0.0, 14.69], [-6.0, -1.41, 16.69], [-8.0, -2.83, 16.69], [-8.0, -4.24, 18.69], [-6.0, -5.66, 18.69], [-6.0, -1.41, 20.69], [-8.0, -2.83, 20.69], [-8.0, -4.24, 22.69], [-6.0, -0.0, 22.69], [-6.02, -1.33, 24.82], [-7.93, -2.85, 24.69], [-7.84, -4.28, 26.7], [-5.8, -5.82, 26.72], [-6.24, -1.28, 29.02], [-8.32, -2.81, 28.6], [-6.0, -0.52, 7.47], [-7.99, -3.72, 7.47], [-2.0, -1.43, 8.71], [-4.0, -2.81, 8.71], [-4.0, -4.24, 10.68], [-10.0, -5.66, 10.68], [-2.0, -1.41, 12.69], [-4.0, -2.83, 12.69], [-4.0, -4.24, 14.69], [-2.0, -0.0, 14.69], [-2.0, -1.41, 16.69], [-4.0, -2.83, 16.69], [-4.0, -4.24, 18.69], [-2.0, -5.66, 18.69], [-2.0, -1.41, 20.69], [-4.0, -2.83, 20.69], [-4.0, -4.24, 22.69], [-2.0, -0.0, 22.69], [-1.98, -1.51, 24.63], [-4.03, -2.86, 24.81], [-3.97, -4.26, 26.93], [-9.87, -5.62, 26.75], [-2.31, -1.4, 28.5], [-4.37, -2.85, 29.03], [-2.0, -0.52, 7.47], [-3.99, -3.72, 7.47], [-6.0, -7.09, 8.71], [-8.0, -8.46, 8.71], [-8.0, -9.9, 10.68], [-6.0, -11.31, 10.68], [-6.0, -7.07, 12.69], [-8.0, -8.49, 12.69], [-8.0, -9.9, 14.69], [-6.0, -5.66, 14.69], [-6.0, -7.07, 16.69], [-8.0, -8.49, 16.69], [-8.0, -9.9, 18.69], [-2.0, 0.0, 18.69], [-6.0, -7.07, 20.69], [-8.0, -8.49, 20.69], [-8.0, -9.9, 22.69], [-6.0, -5.66, 22.69], [-5.99, -7.08, 24.64], [-8.03, -8.46, 24.66], [-8.06, -9.99, 26.55], [-2.09, -0.04, 26.52], [-5.17, -7.86, 28.09], [-7.48, -8.7, 28.46], [-6.0, -6.18, 7.47], [-7.99, -9.37, 7.47], [-10.0, -7.09, 8.71], [-4.0, -8.46, 8.71], [-4.0, -9.9, 10.68], [-10.0, -11.31, 10.68], [-10.0, -7.07, 12.69], [-4.0, -8.49, 12.69], [-4.0, -9.9, 14.69], [-10.0, -5.66, 14.69], [-10.0, -7.07, 16.69], [-4.0, -8.49, 16.69], [-4.0, -9.9, 18.69], [-6.0, 0.0, 18.69], [-10.0, -7.07, 20.69], [-4.0, -8.49, 20.69], [-4.0, -9.9, 22.69], [-10.0, -5.66, 22.69], [-10.02, -7.03, 24.72], [-4.0, -8.48, 24.64], [-4.22, -9.75, 26.71], [-10.16, -11.18, 26.92], [-9.12, -6.91, 28.67], [-3.27, -7.6, 29.74], [-10.0, -6.18, 7.47], [-3.99, -9.37, 7.47], [-6.79, -7.44, 48.01], [-3.05, -7.53, 48.47], [-5.72, -8.65, 48.53], [-9.35, -5.21, 47.82], [-9.76, -6.96, 47.63], [-4.29, -8.11, 47.62], [-5.32, -6.89, 46.66], [-10.14, -7.09, 45.93], [-2.71, -5.7, 45.07], [-5.46, -6.91, 44.86], [-5.75, -8.61, 44.45], [-9.42, -5.19, 44.05], [-4.03, -6.28, 44.11], [-8.19, -6.34, 43.64], [-3.79, -6.22, 42.39], [-6.99, -9.1, 41.92], [-10.56, -7.36, 41.9], [-5.26, -6.8, 41.68], [-5.52, -8.49, 41.25], [-9.26, -6.83, 40.88], [-9.79, -5.43, 39.95], [-5.68, -8.54, 39.52], [-6.22, -7.14, 38.6], [-1.95, -5.47, 38.23], [-10.21, -7.16, 37.79], [-4.92, -6.61, 37.58], [-8.48, -4.86, 37.56], [-3.68, -7.75, 37.09], [-7.29, -7.63, 35.84], [-3.5, -7.69, 35.39], [-6.06, -8.77, 35.35], [-9.77, -5.38, 35.16], [-10.03, -7.07, 34.74], [-4.76, -8.24, 34.34], [-5.3, -6.84, 33.41], [-10.23, -7.13, 33.04], [-2.72, -5.71, 32.13], [-5.37, -6.86, 31.67], [-5.63, -8.56, 31.24], [-9.3, -5.1, 31.33], [-3.88, -6.32, 31.0], [-8.17, -6.29, 30.78], [-5.79, -10.27, 48.01], [-10.05, -10.36, 48.47], [-0.72, -0.17, 48.53], [-8.35, -8.04, 47.82], [-8.76, -9.79, 47.63], [-11.29, -10.94, 47.62], [-4.32, -9.72, 46.66], [-9.14, -9.92, 45.93], [-9.71, -8.53, 45.07], [-4.46, -9.74, 44.86], [-0.75, -0.12, 44.45], [-8.42, -8.02, 44.05], [-11.03, -9.11, 44.11], [-7.19, -9.17, 43.64], [-10.79, -9.04, 42.39], [-1.99, -0.62, 41.92], [-9.56, -10.19, 41.9], [-4.26, -9.63, 41.68], [-0.52, -0.01, 41.25], [-8.26, -9.66, 40.88], [-8.79, -8.25, 39.95], [-0.68, -0.06, 39.52], [-5.22, -9.97, 38.6], [-8.95, -8.3, 38.23], [-9.21, -9.99, 37.79], [-3.92, -9.43, 37.58], [-7.48, -7.69, 37.56], [-10.69, -10.58, 37.09], [-6.29, -10.46, 35.84], [-10.49, -10.51, 35.39], [-1.06, -0.29, 35.35], [-8.76, -8.22, 35.13], [-9.03, -9.92, 34.7], [-11.75, -11.06, 34.35], [-4.28, -9.66, 33.42], [-9.27, -10.02, 32.97], [-9.73, -8.54, 32.14], [-4.35, -9.68, 31.69], [-0.61, -0.04, 31.25], [-8.28, -7.95, 31.4], [-10.94, -8.99, 31.0], [-7.18, -9.14, 30.77], [-0.79, -1.79, 48.01], [-5.05, -1.87, 48.47], [-7.72, -3.0, 48.53], [-7.35, -10.87, 47.82], [-3.76, -1.3, 47.63], [-6.29, -2.45, 47.62], [-7.32, -1.23, 46.66], [-4.14, -1.43, 45.93], [-4.71, -0.04, 45.07], [-7.46, -1.25, 44.86], [-7.75, -2.95, 44.45], [-7.42, -10.85, 44.05], [-6.03, -0.62, 44.11], [-2.18, -0.68, 43.64], [-5.79, -0.56, 42.39], [-8.99, -3.45, 41.92], [-4.56, -1.7, 41.9], [-7.26, -1.14, 41.68], [-7.52, -2.84, 41.25], [-3.26, -1.17, 40.88], [-7.79, -11.08, 39.95], [-7.68, -2.88, 39.52], [-8.22, -1.48, 38.6], [-7.95, -11.13, 38.23], [-4.21, -1.51, 37.79], [-6.92, -0.95, 37.58], [-6.48, -10.52, 37.56], [-5.69, -2.09, 37.09], [-1.29, -1.97, 35.84], [-5.49, -2.04, 35.38], [-8.05, -3.12, 35.33], [-7.76, -11.04, 35.12], [-4.03, -1.41, 34.69], [-6.74, -2.6, 34.32], [-7.26, -1.15, 33.44], [-4.25, -1.49, 32.96], [-4.76, -0.1, 32.0], [-7.36, -1.18, 31.73], [-7.53, -2.89, 31.38], [-7.34, -10.82, 31.2], [-5.97, -0.64, 30.89], [-2.11, -0.66, 30.74], [-7.79, -4.62, 48.01], [-4.05, -4.7, 48.47], [-6.72, -5.83, 48.53], [-2.34, -2.38, 47.82], [-2.76, -4.13, 47.63], [-5.29, -5.28, 47.62], [-6.32, -4.06, 46.66], [-3.14, -4.26, 45.93], [-3.71, -2.87, 45.07], [-6.46, -4.08, 44.86], [-6.75, -5.78, 44.45], [-2.42, -2.36, 44.05], [-5.03, -3.45, 44.11], [-9.19, -3.51, 43.64], [-4.79, -3.39, 42.39], [-7.99, -6.28, 41.92], [-3.56, -4.53, 41.9], [-6.26, -3.97, 41.68], [-6.52, -5.66, 41.25], [-2.26, -4.0, 40.88], [-2.79, -2.6, 39.95], [-6.68, -5.71, 39.52], [-7.22, -4.31, 38.6], [-2.95, -2.64, 38.23], [-3.21, -4.34, 37.79], [-5.92, -3.78, 37.58], [-1.48, -2.03, 37.56], [-4.69, -4.92, 37.09], [-8.29, -4.8, 35.84], [-4.5, -4.87, 35.39], [-7.06, -5.94, 35.34], [-2.76, -2.55, 35.12], [-3.04, -4.25, 34.74], [-5.74, -5.42, 34.33], [-6.2, -4.01, 33.38], [-3.25, -4.32, 33.02], [-3.66, -2.9, 32.09], [-6.23, -4.02, 31.62], [-6.58, -5.7, 31.14], [-2.22, -2.32, 31.34], [-4.76, -3.44, 30.89], [-9.02, -3.47, 30.81]], "relaxed_positions_A": [[-6.0, -1.43, 8.71], [-8.0, -2.81, 8.71], [-8.0, -4.24, 10.68], [-6.0, -5.66, 10.68], [-6.0, -1.41, 12.69], [-8.0, -2.83, 12.69], [-8.0, -4.24, 14.69], [-6.0, 0.0, 14.69], [-6.0, -1.41, 16.69], [-8.0, -2.83, 16.69], [-8.0, -4.24, 18.69], [-6.0, -5.66, 18.69], [-6.0, -1.41, 20.69], [-8.0, -2.83, 20.69], [-8.0, -4.24, 22.69], [-6.0, 0.0, 22.69], [-6.01, -1.32, 24.82], [-7.9, -2.86, 24.7], [-7.83, -4.29, 26.7], [-5.78, -5.83, 26.71], [-6.23, -1.28, 29.02], [-8.32, -2.8, 28.59], [-6.0, -0.52, 7.47], [-7.99, -3.72, 7.47], [-2.0, -1.43, 8.71], [-4.0, -2.81, 8.71], [-4.0, -4.24, 10.68], [-10.0, -5.66, 10.68], [-2.0, -1.41, 12.69], [-4.0, -2.83, 12.69], [-4.0, -4.24, 14.69], [-2.0, 0.0, 14.69], [-2.0, -1.41, 16.69], [-4.0, -2.83, 16.69], [-4.0, -4.24, 18.69], [-2.0, -5.66, 18.69], [-2.0, -1.41, 20.69], [-4.0, -2.83, 20.69], [-4.0, -4.24, 22.69], [-2.0, 0.0, 22.69], [-1.96, -1.52, 24.63], [-4.02, -2.84, 24.81], [-3.97, -4.25, 26.91], [-9.87, -5.61, 26.74], [-2.31, -1.4, 28.49], [-4.38, -2.85, 29.02], [-2.0, -0.52, 7.47], [-3.99, -3.72, 7.47], [-6.0, -7.09, 8.71], [-8.0, -8.46, 8.71], [-8.0, -9.9, 10.68], [-6.0, -11.31, 10.68], [-6.0, -7.07, 12.69], [-8.0, -8.49, 12.69], [-8.0, -9.9, 14.69], [-6.0, -5.66, 14.69], [-6.0, -7.07, 16.69], [-8.0, -8.49, 16.69], [-8.0, -9.9, 18.69], [-2.0, 0.0, 18.69], [-6.0, -7.07, 20.69], [-8.0, -8.49, 20.69], [-8.0, -9.9, 22.69], [-6.0, -5.66, 22.69], [-6.01, -7.08, 24.63], [-8.05, -8.45, 24.65], [-8.07, -9.98, 26.53], [-2.11, -0.04, 26.5], [-5.16, -7.85, 28.08], [-7.45, -8.7, 28.44], [-6.0, -6.18, 7.47], [-7.99, -9.37, 7.47], [-10.0, -7.09, 8.71], [-4.0, -8.46, 8.71], [-4.0, -9.9, 10.68], [-10.0, -11.31, 10.68], [-10.0, -7.07, 12.69], [-4.0, -8.49, 12.69], [-4.0, -9.9, 14.69], [-10.0, -5.66, 14.69], [-10.0, -7.07, 16.69], [-4.0, -8.49, 16.69], [-4.0, -9.9, 18.69], [-6.0, 0.0, 18.69], [-10.0, -7.07, 20.69], [-4.0, -8.49, 20.69], [-4.0, -9.9, 22.69], [-10.0, -5.66, 22.69], [-10.04, -7.03, 24.71], [-4.02, -8.49, 24.63], [-4.23, -9.75, 26.7], [-10.18, -11.17, 26.92], [-9.12, -6.92, 28.65], [-3.27, -7.6, 29.73], [-10.0, -6.18, 7.47], [-3.99, -9.37, 7.47], [-6.79, -7.45, 48.01], [-3.05, -7.53, 48.47], [-5.72, -8.66, 48.54], [-9.35, -5.22, 47.82], [-9.76, -6.96, 47.64], [-4.29, -8.12, 47.63], [-5.32, -6.89, 46.66], [-10.14, -7.09, 45.93], [-2.71, -5.7, 45.07], [-5.46, -6.91, 44.86], [-5.75, -8.61, 44.46], [-9.42, -5.19, 44.06], [-4.03, -6.28, 44.12], [-8.19, -6.34, 43.64], [-3.79, -6.22, 42.39], [-6.99, -9.11, 41.92], [-10.56, -7.36, 41.9], [-5.26, -6.8, 41.69], [-5.52, -8.5, 41.25], [-9.26, -6.83, 40.88], [-9.79, -5.43, 39.96], [-5.68, -8.54, 39.53], [-6.22, -7.14, 38.6], [-1.95, -5.48, 38.23], [-10.21, -7.17, 37.8], [-4.92, -6.61, 37.59], [-8.48, -4.86, 37.56], [-3.68, -7.76, 37.1], [-7.29, -7.63, 35.85], [-3.5, -7.69, 35.39], [-6.06, -8.78, 35.36], [-9.77, -5.38, 35.17], [-10.03, -7.08, 34.74], [-4.76, -8.24, 34.34], [-5.3, -6.84, 33.4], [-10.22, -7.13, 33.04], [-2.72, -5.71, 32.12], [-5.37, -6.87, 31.67], [-5.64, -8.57, 31.24], [-9.31, -5.11, 31.31], [-3.88, -6.33, 31.01], [-8.18, -6.3, 30.75], [-5.79, -10.28, 48.01], [-10.05, -10.36, 48.47], [-0.72, -0.17, 48.54], [-8.35, -8.05, 47.82], [-8.76, -9.79, 47.64], [-11.29, -10.94, 47.63], [-4.32, -9.72, 46.66], [-9.14, -9.92, 45.93], [-9.71, -8.53, 45.07], [-4.46, -9.74, 44.86], [-0.75, -0.12, 44.46], [-8.42, -8.02, 44.06], [-11.03, -9.11, 44.12], [-7.19, -9.17, 43.64], [-10.79, -9.05, 42.39], [-1.99, -0.62, 41.92], [-9.56, -10.19, 41.9], [-4.26, -9.63, 41.69], [-0.52, -0.01, 41.25], [-8.26, -9.66, 40.88], [-8.79, -8.26, 39.96], [-0.68, -0.06, 39.53], [-5.22, -9.97, 38.6], [-8.95, -8.3, 38.23], [-9.21, -10.0, 37.8], [-3.92, -9.44, 37.59], [-7.48, -7.69, 37.56], [-10.69, -10.58, 37.1], [-6.29, -10.46, 35.85], [-10.49, -10.52, 35.39], [-1.05, -0.29, 35.36], [-8.76, -8.23, 35.14], [-9.03, -9.92, 34.7], [-11.75, -11.06, 34.35], [-4.28, -9.66, 33.42], [-9.27, -10.02, 32.97], [-9.73, -8.54, 32.13], [-4.36, -9.69, 31.69], [-0.61, -0.05, 31.25], [-8.29, -7.95, 31.37], [-10.94, -8.99, 30.99], [-7.19, -9.15, 30.74], [-0.79, -1.79, 48.01], [-5.05, -1.88, 48.47], [-7.72, -3.0, 48.54], [-7.35, -10.87, 47.82], [-3.76, -1.31, 47.64], [-6.29, -2.46, 47.63], [-7.32, -1.23, 46.66], [-4.14, -1.43, 45.93], [-4.71, -0.04, 45.07], [-7.46, -1.25, 44.86], [-7.75, -2.95, 44.46], [-7.42, -10.85, 44.06], [-6.03, -0.63, 44.12], [-2.18, -0.68, 43.64], [-5.79, -0.56, 42.39], [-8.99, -3.45, 41.92], [-4.56, -1.71, 41.9], [-7.26, -1.14, 41.69], [-7.52, -2.84, 41.25], [-3.26, -1.17, 40.88], [-7.79, -11.09, 39.96], [-7.68, -2.89, 39.53], [-8.22, -1.48, 38.6], [-7.95, -11.13, 38.23], [-4.21, -1.51, 37.8], [-6.92, -0.95, 37.59], [-6.48, -10.52, 37.56], [-5.68, -2.1, 37.1], [-1.29, -1.97, 35.85], [-5.49, -2.04, 35.38], [-8.05, -3.13, 35.33], [-7.76, -11.05, 35.13], [-4.03, -1.42, 34.69], [-6.74, -2.6, 34.32], [-7.26, -1.15, 33.44], [-4.25, -1.49, 32.96], [-4.76, -0.1, 31.99], [-7.37, -1.19, 31.72], [-7.54, -2.89, 31.39], [-7.35, -10.83, 31.18], [-5.97, -0.65, 30.88], [-2.12, -0.67, 30.71], [-7.79, -4.62, 48.01], [-4.05, -4.7, 48.47], [-6.72, -5.83, 48.54], [-2.34, -2.39, 47.82], [-2.76, -4.14, 47.64], [-5.29, -5.29, 47.63], [-6.32, -4.06, 46.66], [-3.14, -4.26, 45.93], [-3.71, -2.87, 45.07], [-6.46, -4.08, 44.86], [-6.75, -5.78, 44.46], [-2.42, -2.36, 44.06], [-5.03, -3.45, 44.12], [-9.19, -3.51, 43.64], [-4.79, -3.39, 42.39], [-7.99, -6.28, 41.92], [-3.56, -4.54, 41.9], [-6.26, -3.97, 41.69], [-6.52, -5.67, 41.25], [-2.26, -4.0, 40.88], [-2.79, -2.6, 39.96], [-6.68, -5.72, 39.53], [-7.22, -4.31, 38.6], [-2.95, -2.65, 38.23], [-3.21, -4.34, 37.8], [-5.92, -3.78, 37.59], [-1.48, -2.03, 37.56], [-4.68, -4.93, 37.1], [-8.29, -4.8, 35.85], [-4.5, -4.88, 35.39], [-7.06, -5.95, 35.35], [-2.76, -2.55, 35.13], [-3.03, -4.25, 34.73], [-5.75, -5.42, 34.33], [-6.2, -4.02, 33.38], [-3.25, -4.32, 33.02], [-3.66, -2.9, 32.09], [-6.24, -4.02, 31.62], [-6.59, -5.71, 31.13], [-2.23, -2.33, 31.32], [-4.76, -3.44, 30.88], [-9.03, -3.48, 30.79]], "largest_force_eV_per_A": 0.037}, "notes_on_the_results": {"warnings": ["The joined cell has rearranged, moving an atom of Ge in Ge by 1.5 Å, and another search could end elsewhere."]}, "run_times": ["structure search with the learned potential PET-MAD and D3 (264 atoms): 710 s on 16 vCPUs (AMD EPYC).", "r²SCAN+rVV10 potentials and edges of a bulk crystal in our DFT code, 2 runs (2 to 14 atoms): 3 to 7 s each on 16 vCPUs (AMD EPYC).", "HSE06 band edges of a bulk crystal in our DFT code, 2 runs (2 to 14 atoms): 4 to 12 s each on 16 vCPUs (AMD EPYC).", "r²SCAN+rVV10 relaxation of a slab in our DFT code, 3 runs (96 to 264 atoms): 90 to 765 s each on 16 vCPUs (AMD EPYC, Intel Xeon).", "r²SCAN+rVV10 single point of a slab in our DFT code, 3 runs (96 to 264 atoms): 104 to 354 s each on 16 vCPUs (AMD EPYC)."]}